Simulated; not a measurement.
{"formula": "TmRuF7", "space_group": "P2_1/m", "property": "magnetic ordering temperature, exchange couplings and magnons", "method": {"name": "r²SCAN fit to collinear orders' energies, with a classical Monte Carlo", "program": "Our DFT code and UppASD 6.0.2", "known_error": "On insulators in our tests, it came within a quarter of the measured ordering temperature for 8 of 17, and was mostly too high."}, "notes": ["The couplings are from the energies of collinear orders, with the relaxed crystal held. 16 runs were made, in cells of up to 36 atoms. The k-meshes have 36 to 72 points.", "The magnons are from linear spin-wave theory without anisotropy.", "The Curie–Weiss temperature is much rougher than an ordering temperature, and can have the wrong sign where couplings compete.", "A coupling's neighbours are the number of such pairs that an atom of its first site has, on average.", "With the same couplings, quantum spins S would have mean-field and Curie–Weiss temperatures (S + 1)/S times as large as these classical ones.", "The remaining notes are on the crystal's structure and ground state.", "Tm is calculated as trivalent, with its 4f electrons held in the core, so their moment and levels are left out. Its PAW file is pslibrary's, regenerated with an added f projector that was set by agreement with VASP.", "Tm's empty 4f level may really lie below the conduction band, and narrow the gap.", "r²SCAN can choose the wrong magnetic order, or give one to a crystal that really has none."], "caution": "The crystal's structure or ground state is in some doubt; see the notes after the results.", "values": {"neel_temperature_without_4f_moments_K": 8.4, "mean_field_temperature_without_4f_moments_K": 12, "curie_weiss_temperature_without_4f_moments_K": -12, "model_keeps_the_order": true, "magnon_bandwidth_meV": 3.2, "fastest_magnon_speed_km_per_s": 1.6, "slowest_magnon_speed_km_per_s": 1.2, "mean_spins_with_what_they_induce_μB": {"Ru": 2.0}, "chief_couplings": [{"pair": "Ru–Ru", "distance_Å": 5.22, "neighbours": 2, "spins": "opposed", "J_meV": -0.32}, {"pair": "Ru–Ru", "distance_Å": 5.34, "neighbours": 2, "spins": "opposed", "J_meV": -0.43}, {"pair": "Ru–Ru", "distance_Å": 5.39, "neighbours": 2, "spins": "opposed", "J_meV": -0.81}, {"pair": "Ru–Ru", "distance_Å": 5.58, "neighbours": 2, "spins": "parallel", "J_meV": -0.02}, {"pair": "Ru–Ru", "distance_Å": 7.04, "neighbours": 2, "spins": "opposed", "J_meV": -0.03}]}, "structure": {"cell": {"a": 5.808, "b": 5.578, "c": 8.094, "beta": 104.14}, "sites": [["Tm", "2e", 0.1433, 0.25, 0.1942], ["Ru", "2e", 0.3224, 0.25, 0.7259], ["F", "2a", 0, 0, 0], ["F", "2e", 0.2812, 0.25, 0.4874], ["F", "2e", 0.3744, 0.25, 0.9624], ["F", "4f", 0.0819, 0.0003, 0.7005], ["F", "4f", 0.4335, 0.5061, 0.2565]], "relaxed_in": "r²SCAN", "starting_structure": "a guess, made by putting other elements into another crystal's structure, and relaxing or resizing it with learned potentials"}, "ground_state": {"method": "r²SCAN", "program": "our DFT code", "energy_above_hull_meV_per_atom": 0, "magnetic_order_without_4f_moments": "antiferromagnetic"}, "notes_on_the_results": {"notes": ["They are fitted to E = −Σ J e·e over pairs of unit vectors, so a positive J favours parallel spins. There are 7 couplings, out to 8.1 Å, which take in those of longer bonds. Of the couplings, 2 are too small to tell from none, and taken as none. The fit misses the energies by 0.01 meV per spin, where those energies span 3.2 meV per spin. The 4f spins of Tm are left out, since those electrons are held in the core. So these results are for the other spins alone. In the real crystal the 4f spins couple to those, which can change the order, its temperature and its magnons, most where the other spins' own couplings are weak.", "All of one atom's couplings add up to: Ru +3.12 meV. In such a sum each counts as positive where it favours this order. In the model, parallel spins lie 3.2 meV per spin above this order, with the structure held.", "In the model this order is stable against every small turn, so no spiral, canting or other order lies lower.", "The remaining notes are on the crystal's structure and ground state.", "Without a U, the gap in r²SCAN of a compound with moments on an open d shell can be several times too narrow.", "The ground state leaves out spin–orbit coupling, which is strong on Ru, and can change or remove the moments, and with them the order and any gap."]}, "run_times": {"this_property": ["Our DFT code, r²SCAN single point, 16 runs (spin-polarised): from 11 s (18 atoms, 72 k-points) to 87 s (36 atoms, 40 k-points) on 16 vCPUs, summing to 9.3 min.", "UppASD, classical Heisenberg Monte Carlo temperature scan with the model's ground state and spin waves (2 spins and 10 couplings per cell, supercells of some thousands of spins): 21 s on 16 vCPUs (AMD EPYC).", "Together these used 2.6 vCPU-hours."]}}